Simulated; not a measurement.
{"title": "Nb dissolved in ordered Ti₂CN", "series": ["Guests in ordered Ti₂CN, between the sites", "Guests in ordered Ti₂CN, on the Ti site", "Nb in conducting nitrides, between the sites", "Nb in conducting nitrides, on a metal's site"], "method": "Plane-wave PAW DFT in our DFT code, in a neutral periodic cell of the ideal crystal, of fixed size, at 0 K, with no zero-point energy or spin–orbit coupling. The learned potential PET-OMat-S 1.0 proposed starting structures, and gives none of the values. r²SCAN relaxed them with quicker settings: a 2×2×2 k-mesh, a smearing of 0.2 eV, coarser grids, larger cores for a host's late metals, and plane waves that fade out around 390 eV. r²SCAN's energies are single points at those structures, on a 6×6×6 mesh (interpolated from a coarser one) with that cutoff at 510 eV and a search for lower electronic and magnetic states, and are extrapolated from a smearing of 0.1 eV to none. PBEsol, RPBE and optB86b-vdW gave single points on the coarse mesh, with spin only where r²SCAN has moments and with those structures stretched to each one's own lattice, and take r²SCAN's correction for the mesh.", "definitions": "A solution energy is that of putting one guest atom in the crystal, and is positive where that costs energy. The guest comes from body-centred cubic Nb. A removed host atom joins its own pure element (hexagonal close-packed Ti; diamond; N₂ gas), so energies for different sites aren't for one equilibrium. A relaxation volume is by how much the defect would swell the crystal at a fixed shape (which the bulk modulus also assumes), from the cell's pressure. The strain energy is roughly what that swelling would take off the solution energy, and hasn't been taken off.", "known_errors": "These solution energies haven't been checked against measurements. In tests, a final mesh 1.6 times as dense moved 9 solution energies by 0.03 eV on average (0.9% of their size, and 0.06 eV at most). Cells of twice the size moved 15 solution energies by 0.05 eV on average (1.4% of their size, and 0.19 eV at most). VASP in our DFT code's place moved 9 solution energies by 0.01 eV on average (0.3% of their size, and 0.03 eV at most).", "host": {"name": "ordered Ti₂CN", "structure": "rock salt with C and N in the γ-LiFeO₂ order, as a model of the random alloy", "space_group": "I4_1/amd (141)", "r²SCAN lattice constants, Å": [4.272, 4.272, 8.582], "r²SCAN bulk modulus, GPa": 280, "supercell": "128 sites, at least 12.08 Å from their images", "formation energy, eV per atom": {"r²SCAN": -1.54, "PBEsol": -1.47, "RPBE": -1.24, "optB86b-vdW": -1.49}, "r²SCAN mean Bader charges, e": {"Ti": 1.83, "C": -1.9, "N": -1.76}}, "sites": {"on the Ti site": {"solution energy, eV": {"against pure Ti": {"r²SCAN": 1.14, "PBEsol": 1.02, "RPBE": 0.94, "optB86b-vdW": 1.05}}, "agreement": "r²SCAN, PBEsol, RPBE and optB86b-vdW put it from 0.94 to 1.14 eV, a spread of 18% of r²SCAN's value.", "in r²SCAN": {"guest's nearest atoms' distances, Å": {"C": [2.13, 2.17, 2.17], "N": [2.16, 2.16, 2.22]}, "guest's Bader charge, e": 1.95, "guest's Bader volume, Å³": 10.4, "guest's moment, μB": 0.0, "relaxation volume, Å³": 2.8, "those distances in the perfect crystal, Å": {"C": [2.12, 2.14, 2.14], "N": [2.14, 2.14, 2.17]}, "guest's distance from the site, Å": 0.02, "largest move of a host atom, Å": 0.03, "strain energy of the fixed cell, eV": 0.01, "atoms around the guest (x y z from it, Å)": "C 0.00 0.00 2.13; N 2.16 0.00 -0.04; N -2.16 0.00 -0.04; C 0.00 -2.17 -0.04; C 0.00 2.17 -0.04; N 0.00 0.00 -2.22; Ti 0.00 -2.15 2.09; Ti 0.00 2.15 2.09; Ti 2.15 0.00 2.14; Ti -2.15 0.00 2.14; Ti -2.14 -2.15 -0.07; Ti 2.14 -2.15 -0.07; Ti -2.14 2.15 -0.07; Ti 2.14 2.15 -0.07; Ti 0.00 -2.15 -2.17; Ti 0.00 2.15 -2.17; Ti -2.15 0.00 -2.23; Ti 2.15 0.00 -2.23"}}, "added, as an interstitial": {"solution energy, eV": {"r²SCAN": 9.26, "PBEsol": 8.98, "RPBE": 8.63, "optB86b-vdW": 8.88}, "agreement": "r²SCAN, PBEsol, RPBE and optB86b-vdW put it from 8.63 to 9.26 eV, a spread of 7% of r²SCAN's value.", "in r²SCAN": {"form": "The guest is on a site of Ti, 0.06 Å from its centre. Empty or shared site: Ti (4.2 Å from the guest). An atom of Ti (4.3 Å from the guest) lies off the sites, 1.85 Å from an atom of N. An atom of Ti (4.4 Å from the guest) lies off the sites, 1.85 Å from an atom of N.", "guest's nearest atoms' distances, Å": {"C": [2.13, 2.2, 2.29], "N": [2.16, 2.17, 2.22]}, "guest's Bader charge, e": 1.89, "guest's Bader volume, Å³": 10.7, "guest's moment, μB": 0.0, "relaxation volume, Å³": 25.0, "atoms around the guest (x y z from it, Å)": "C 0.00 0.04 -2.13; N 2.16 0.04 0.04; N -2.16 0.05 0.04; C 0.00 2.20 0.04; N 0.00 0.04 2.22; C 0.00 -2.29 0.04; Ti -0.02 -2.08 -2.17; Ti 2.22 -2.04 0.10; Ti -2.23 -2.03 0.03; Ti 0.01 2.18 -2.08; Ti 2.14 0.03 -2.15; Ti 2.13 2.17 0.06; Ti -2.15 0.06 -2.15; Ti -2.13 2.17 0.07; Ti 0.03 -2.03 2.26; Ti 0.00 2.16 2.17; Ti -2.15 0.03 2.23; Ti 2.16 0.06 2.23", "strain energy of the fixed cell, eV": 0.44}}}, "run_times": ["r²SCAN relaxation of the perfect supercell, in our DFT code (128 atoms): 63 s on 16 vCPUs (AMD EPYC).", "r²SCAN single points at the full cutoff, on the fine mesh with a search for lower electronic states, and on the coarse mesh, in our DFT code (128 atoms): 909 s on 16 vCPUs (AMD EPYC).", "single points in PBEsol, RPBE, optB86b-vdW, in our DFT code (128 atoms): 143 s on 8 vCPUs (AMD EPYC).", "relaxations of a reference crystal or molecule in each functional, in our DFT code, 10 runs (1 to 8 atoms): 5 to 119 s each on 8 vCPUs (AMD EPYC).", "a search for single sites' forms with the learned potential PET-OMat-S 1.0, which only proposes structures (128 atoms): 56 s on 4 vCPUs (AMD EPYC).", "r²SCAN relaxations of one site, in our DFT code (128 atoms): 302 s on 8 vCPUs (Intel Xeon Platinum 8488C).", "r²SCAN single points at the full cutoff, on the fine mesh with a search for lower electronic states, and on the coarse mesh, in our DFT code, 7 runs (128 to 129 atoms): 39 to 52 s each on one H100.", "single points in PBEsol, RPBE, optB86b-vdW, in our DFT code, 2 runs (128 to 129 atoms): 13 to 36 s each on one H100.", "a search for forms and paths with the learned potential PET-OMat-S 1.0, which only proposes structures, 2 runs (129 atoms): 2,779 to 3,009 s each on 8 vCPUs (Intel Xeon).", "a stretch of the search for the lowest path, which is many r²SCAN relaxations and elastic bands, in our DFT code (129 atoms): 740 s on one H100."]}